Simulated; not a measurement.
{"subject": "Diffusion of O as an interstitial along the Σ5 (310)[001] symmetric tilt boundary of NiAl (CsCl type)", "series": ["Interstitials diffusing along the Σ5 (310)[001] symmetric tilt boundary of NiAl (CsCl type), in which the moving element changes", "Diffusion of O as an interstitial along grain boundaries of NiAl (CsCl type), in which the boundary changes"], "method": "Plane-wave PAW r²SCAN, at a cutoff of 540 eV, with no spin–orbit coupling, zero-point energy, tunnelling or entropy. The periodic cell has 168 sites and one defect, 8.6 Å from its images. Its size is fixed, as are the atoms at its second boundary, 13.1 Å away. The perfect crystal's cell has 128 sites, and meshes that are about as dense. A learned potential proposed the defect's forms and the hops between them, some of several atoms at once, within about 4.5 Å of the boundary. An optimiser of ours then relaxed on r²SCAN's forces the forms that might be lowest, and the forms and saddles of the lowest routes, aiming at 0.03 eV/Å, on 5 k-points and with a Gaussian smearing of 0.25 eV. Those runs had no spin. Hops in which atoms pass from site to site in a ring round the cell, or that take an antisite about half its width from the rest of the defect, were left out. Each relaxed hop was traced from end to end, in steps that move no atom by more than about 1 Å, so a short one may have no points but its ends and its top. No frequencies were calculated. Each energy is a single point on 28 k-points, with a search for lower electronic states, extrapolated from a smearing of 0.15 eV. There the program solves a few k-points and interpolates to the rest, and the search's trials take a coarser mesh. The other methods are such single points on r²SCAN's deciding structures, on 28 k-points, scaled to their own volume of NiAl: PBEsol (510 eV, lengths × 0.9993) and RPBE (510 eV, lengths × 1.0186). Lengths, charges and moments are r²SCAN's. A route is a chain of hops that carries O on without end, at least partly along the named direction, and its migration barrier is its highest point over that defect's lowest form. Each migration barrier counts from the lowest state in its own cell, so where the boundary binds the mover it can have a higher one than the crystal and still carry more.", "known_errors": "In random cases without a gap, a second search, twice as hard and on another potential, changed the easiest direction's value by 0.03 eV on average (2% of the mean value), and by over 0.1 eV in 4 of 32, and the other direction's by 0.02 eV on average (1% of the mean value), and by over 0.1 eV in 3 of 32. In tests, mostly of metals' grain boundaries, a new search in a cell of about twice the area changed the easiest direction's value by 0.15 eV on average (8% of the mean value), and by over 0.1 eV in 7 of 12, and the other direction's by 0.13 eV on average (6% of the mean value), and by over 0.1 eV in 3 of 11. One ordered boundary or interface at 0 K isn't a real one, which is more disordered and has many routes.", "lab_check": "Too few measurements could be compared to pass or fail our migration barriers in conducting compounds. The mean error of r²SCAN was 1.56 eV for 3 loosely measured activation energies of guests in films of TiN (205% of their size, with all of ours too high). Such measurements disagree widely, and a film may have open gaps between its grains.", "clean_boundary": {"method": "r²SCAN", "crystal": "CsCl type", "sigma": 5, "disorientation_deg": 36.87, "energy_J_m2": 1.22, "excess_volume_A": 0.39, "work_of_separation_J_m2": 3.52, "roomiest_hole_radius_A": 2.18, "roomiest_hole_radius_in_the_bulk_A": 1.6, "repeat_in_coincidence_cells": 1, "found_by": "A search of 664 trials on interatomic potentials, ranked by the learned PET-MAD, varied the grains' slide, the boundary's number of atoms and its repeat, at the crystal's composition. r²SCAN relaxed the lowest candidates, and this is the lowest of those that ended soundly, or the simplest that ties with it."}, "in_the_perfect_crystal": [{"defect": "O as an interstitial", "searched": {"PET-MAD": {"starts": 19, "forms": 1, "paths": 5}, "r²SCAN": {"forms": 2, "paths": 1, "further_tops_looked_at": 1}}, "forms": [{"form": "A", "O": {"neighbours_A": {"Al": [1.77, 1.77], "Ni": [1.92, 1.92]}, "next_atom_beyond_those_A": 2.62, "Voronoi_volume_A3": 8.4, "Bader_charge_e": -1.6}, "over_the_lowest_form_eV": {"r²SCAN": 0.0}}, {"form": "B", "O": {"neighbours_A": {"Al": [1.73, 1.73], "Ni": [2.14, 2.14, 2.23, 2.23]}, "next_atom_beyond_those_A": 3.18, "Voronoi_volume_A3": 8.2, "Bader_charge_e": -1.6}, "over_the_lowest_form_eV": {"r²SCAN": 0.06}}], "main_hops": [{"hop": 1, "between_forms": ["B", "B"], "atoms_that_move_A": [["O", 2.03]], "O_at_the_top": {"neighbours_A": {"Al": [1.73, 1.73], "Ni": [2.14, 2.14, 2.23, 2.23]}, "next_atom_beyond_those_A": 3.18, "Voronoi_volume_A3": 8.2, "Bader_charge_e": -1.6}, "top": "Its higher end, as no barrier was found between the two.", "top_over_its_two_ends_eV": {"r²SCAN": [0.0, 0.0]}, "top_over_the_lowest_form_eV": {"r²SCAN": 0.06}}], "lowest_route_in_any_direction": {"hops_in_a_repeat": 2, "repeat_A": 2.86, "highest_hop": 1, "migration_barrier_eV": {"r²SCAN": 0.06, "PBEsol": 0.15, "RPBE": 0.09}}}], "at_the_boundary": [{"defect": "O as an interstitial", "searched": {"PET-MAD": {"starts": 119, "forms": 25, "paths": 127}, "r²SCAN": {"forms": 9, "paths": 8, "further_tops_looked_at": 14}}, "forms": [{"form": "A", "O": {"height_A": 0.04, "neighbours_A": {"Al": [1.78, 1.78, 1.8]}, "next_atom_beyond_those_A": 2.7, "Voronoi_volume_A3": 10.7}, "over_the_lowest_form_eV": {"r²SCAN": 0.0}}, {"form": "B", "O": {"height_A": 0.0, "neighbours_A": {"Al": [1.77, 1.77], "Ni": [2.0, 2.0]}, "next_atom_beyond_those_A": 2.64, "Voronoi_volume_A3": 9.3}, "over_the_lowest_form_eV": {"r²SCAN": 0.53}}, {"form": "C", "O": {"height_A": 0.0, "neighbours_A": {"Al": [1.93, 1.93, 1.93, 1.93], "Ni": [2.1]}, "next_atom_beyond_those_A": 2.95, "Voronoi_volume_A3": 9.2}, "over_the_lowest_form_eV": {"r²SCAN": 0.68}}, {"form": "D", "O": {"height_A": 0.01, "neighbours_A": {"Al": [1.77, 1.77], "Ni": [1.98, 1.98]}, "next_atom_beyond_those_A": 2.54, "Voronoi_volume_A3": 9.1}, "over_the_lowest_form_eV": {"r²SCAN": 0.82}}, {"form": "E", "O": {"height_A": 0.0, "neighbours_A": {"Al": [1.82, 1.82], "Ni": [2.03, 2.03]}, "next_atom_beyond_those_A": 2.82, "Voronoi_volume_A3": 9.8}, "over_the_lowest_form_eV": {"r²SCAN": 1.14}}, {"form": "F", "O": {"height_A": 0.01, "neighbours_A": {"Al": [1.8], "Ni": [2.0, 2.0, 2.0, 2.0]}, "next_atom_beyond_those_A": 2.85, "Voronoi_volume_A3": 9.1}, "over_the_lowest_form_eV": {"r²SCAN": 1.37}}], "main_hops": [{"hop": 1, "between_forms": ["A", "C"], "atoms_that_move_A": [["O", 1.98]], "O_at_the_top": {"height_A": 0.1, "neighbours_A": {"Al": [1.82, 1.86]}, "next_atom_beyond_those_A": 2.17, "Voronoi_volume_A3": 9.6}, "top_over_its_two_ends_eV": {"r²SCAN": [1.07, 0.39]}, "top_over_the_lowest_form_eV": {"r²SCAN": 1.07}}, {"hop": 2, "between_forms": ["A", "D"], "atoms_that_move_A": [["O", 2.38]], "O_at_the_top": {"height_A": 0.03, "neighbours_A": {"Al": [1.81, 1.91], "Ni": [2.13, 2.17]}, "next_atom_beyond_those_A": 2.48, "Voronoi_volume_A3": 9.6}, "top_over_its_two_ends_eV": {"r²SCAN": [1.22, 0.4]}, "top_over_the_lowest_form_eV": {"r²SCAN": 1.22}}, {"hop": 3, "between_forms": ["B", "E"], "atoms_that_move_A": [["O", 1.69]], "O_at_the_top": {"height_A": 0.22, "neighbours_A": {"Al": [1.84, 2.02, 2.19], "Ni": [1.92, 1.92]}, "next_atom_beyond_those_A": 2.71, "Voronoi_volume_A3": 9.2}, "top_over_its_two_ends_eV": {"r²SCAN": [0.99, 0.38]}, "top_over_the_lowest_form_eV": {"r²SCAN": 1.52}}, {"hop": 4, "between_forms": ["F", "E"], "atoms_that_move_A": [["O", 2.18]], "O_at_the_top": {"height_A": 0.34, "neighbours_A": {"Al": [1.84], "Ni": [2.03, 2.03]}, "next_atom_beyond_those_A": 2.3, "Voronoi_volume_A3": 9.6}, "top_over_its_two_ends_eV": {"r²SCAN": [0.43, 0.66]}, "top_over_the_lowest_form_eV": {"r²SCAN": 1.8}}, {"hop": 5, "between_forms": ["D", "F"], "atoms_that_move_A": [["O", 1.84]], "O_at_the_top": {"height_A": 1.31, "neighbours_A": {"Al": [1.76, 1.78]}, "next_atom_beyond_those_A": 2.09, "Voronoi_volume_A3": 8.8}, "top_over_its_two_ends_eV": {"r²SCAN": [0.99, 0.44]}, "top_over_the_lowest_form_eV": {"r²SCAN": 1.81}}], "lowest_route_along_[001]": {"hops_in_a_repeat": 2, "repeat_A": {"[001]": 2.86, "[1-30]": 0.0}, "highest_hop": 1, "migration_barrier_eV": {"r²SCAN": 1.07, "PBEsol": 0.85, "RPBE": 0.96}}, "lowest_route_along_[1-30]": {"hops_in_a_repeat": 6, "repeat_A": {"[001]": 5.73, "[1-30]": 9.06}, "highest_hop": 5, "migration_barrier_eV": {"r²SCAN": 1.81, "PBEsol": 1.7, "RPBE": 1.69}}}], "result": {"in the perfect crystal": {"migration_barrier_eV": {"r²SCAN": 0.06, "PBEsol": 0.15, "RPBE": 0.09}}, "along [001]": {"migration_barrier_eV": {"r²SCAN": 1.07, "PBEsol": 0.85, "RPBE": 0.96}}, "along [1-30]": {"migration_barrier_eV": {"r²SCAN": 1.81, "PBEsol": 1.7, "RPBE": 1.69}}, "segregation_energy_eV_negative_if_bound": {"r²SCAN": -2.1, "PBEsol": -1.88, "RPBE": -1.91}, "easiest_top_over_the_lowest_state_in_the_perfect_crystal_eV": {"r²SCAN": -1.03, "PBEsol": -1.04, "RPBE": -0.95}, "easiest_direction_less_the_perfect_crystal_eV": {"r²SCAN": 1.01, "PBEsol": 0.69, "RPBE": 0.87}, "agreement": "The methods agree on the sign. In r²SCAN, PBEsol and RPBE the migration barrier is higher along the boundary. They span 0.32 eV, or 32% of the largest.", "with_the_segregation_energy_counted": {"about": "That difference plus the segregation energy is the change in the activation energy of the flux that this defect carries, while it's dilute and in equilibrium with the perfect crystal. A strongly bound one soon fills its sites, and then gains less. Another defect may carry more.", "easiest_direction_less_the_perfect_crystal_eV": {"r²SCAN": -1.09, "PBEsol": -1.19, "RPBE": -1.04}, "agreement": "The methods agree on the sign. In r²SCAN, PBEsol and RPBE that flux has a lower activation energy along the boundary. They span 0.15 eV, or 13% of the largest."}, "log10_rates": {"about": "The common logarithm of (kT/h) exp(−E/kT), per second, with that migration barrier as E. The prefactor is assumed, and entropies and correlation are left out, so it may be off by a few powers of ten. It's for a defect that is already there.", "at_100_C": {"easiest direction": {"r²SCAN": -1.6, "PBEsol": 1.4, "RPBE": -0.1, "spread": 3.0}, "perfect crystal": {"r²SCAN": 12.1, "PBEsol": 10.9, "RPBE": 11.7, "spread": 1.2}}, "at_400_C": {"easiest direction": {"r²SCAN": 5.1, "PBEsol": 6.8, "RPBE": 6.0, "spread": 1.7}, "perfect crystal": {"r²SCAN": 12.7, "PBEsol": 12.0, "RPBE": 12.5, "spread": 0.7}}}}, "structures": {"of": "O as an interstitial, at the boundary, relaxed in r²SCAN", "cell_A": [[8.5913, 0.0, 0.0], [0.0, 9.056, 0.0], [0.0, 0.0, 26.1439]], "boundary_at_z_A": 13.07, "symbols": "Al Ni Ni Al Al Al Al Ni Al Ni Ni Al Al Al Al Ni Al Ni Ni Al Al Al Al Ni Ni Al Ni Ni Al Ni Al Al Ni Al Ni Ni Al Al Ni Al Ni Ni Al Ni Al Al Ni Al Ni Ni Al Al Ni Al Ni Ni Al Ni Al Al Ni Al Ni Ni Al Al Ni Al Ni Ni Al Ni Ni Al Ni Ni Al Ni Al Al Ni Al Ni Ni Al Al Ni Al Ni Ni Al Ni Al Al Ni Al Ni Ni Al Al Ni Al Ni Ni Al Ni Al Al Ni Al Ni Ni Al Al Ni Al Ni Ni Al Ni Ni Al Ni Ni Al Ni Al Al Ni Al Ni Ni Al Al Ni Al Ni Ni Al Ni Al Al Ni Al Ni Ni Al Al Ni Al Ni Ni Al Ni Al Al Ni Al Ni Ni Al Al Ni Al Ni Ni Al Ni O", "lowest_form_A": [[1.43, 5.4, 0.0], [0.0, 1.01, 0.0], [0.0, 7.2, 1.18], [1.43, 2.71, 1.27], [1.43, 0.0, 1.85], [1.43, 0.0, 24.29], [1.43, 2.71, 24.87], [0.0, 7.2, 24.96], [4.3, 5.4, 0.0], [2.86, 1.01, 0.0], [2.86, 7.2, 1.18], [4.3, 2.71, 1.27], [4.3, 0.0, 1.85], [4.3, 0.0, 24.29], [4.3, 2.71, 24.87], [2.86, 7.2, 24.96], [7.16, 5.4, 0.0], [5.73, 1.01, 0.0], [5.73, 7.2, 1.18], [7.16, 2.71, 1.27], [7.16, 0.0, 1.85], [7.16, 0.0, 24.29], [7.16, 2.71, 24.87], [5.73, 7.2, 24.96], [0.0, 4.57, 2.0], [1.43, 6.34, 2.91], [-0.0, 1.77, 2.97], [0.0, 8.17, 3.73], [1.43, 3.62, 3.84], [0.0, 5.44, 4.71], [1.43, 0.89, 4.73], [1.43, 7.26, 5.58], [0.0, 2.7, 5.66], [1.43, 4.52, 6.52], [0.01, -0.0, 6.52], [0.01, 6.35, 7.38], [1.43, 1.79, 7.48], [1.43, 8.16, 8.33], [-0.01, 3.61, 8.31], [1.44, 5.41, 9.23], [0.01, 0.88, 9.33], [-0.01, 7.27, 10.1], [1.43, 2.76, 10.17], [-0.16, 4.49, 10.96], [1.43, 9.1, 11.22], [1.44, 6.43, 11.77], [-0.05, 1.89, 11.87], [1.44, 3.4, 13.1], [-0.01, 8.12, 13.08], [-0.05, 1.86, 14.28], [1.44, 6.38, 14.37], [1.44, 9.06, 14.93], [-0.15, 4.47, 15.2], [1.44, 2.73, 15.98], [0.0, 7.25, 16.04], [0.02, 0.86, 16.82], [1.44, 5.39, 16.92], [-0.01, 3.6, 17.84], [1.44, 8.14, 17.82], [1.43, 1.77, 18.67], [0.01, 6.34, 18.77], [1.43, 4.51, 19.62], [0.01, -0.02, 19.62], [0.0, 2.68, 20.48], [1.43, 7.26, 20.57], [1.43, 0.88, 21.42], [0.0, 5.43, 21.43], [1.43, 3.62, 22.3], [0.0, 8.17, 22.41], [0.0, 1.77, 23.18], [1.43, 6.34, 23.24], [0.0, 4.57, 24.14], [2.86, 4.57, 2.0], [4.3, 6.34, 2.91], [2.86, 1.77, 2.97], [2.86, 8.17, 3.73], [4.3, 3.62, 3.84], [2.86, 5.44, 4.71], [4.3, 0.89, 4.73], [4.29, 7.27, 5.58], [2.86, 2.7, 5.66], [4.3, 4.53, 6.51], [2.85, -0.0, 6.52], [2.85, 6.35, 7.38], [4.29, 1.78, 7.46], [4.29, 8.16, 8.31], [2.87, 3.61, 8.31], [4.32, 5.45, 9.18], [2.85, 0.88, 9.33], [2.88, 7.27, 10.1], [4.32, 2.69, 10.11], [3.02, 4.49, 10.96], [4.3, 9.05, 11.19], [4.33, 6.37, 11.8], [2.91, 1.89, 11.87], [4.33, 3.66, 13.08], [2.88, 8.12, 13.08], [2.92, 1.86, 14.28], [4.33, 6.35, 14.35], [4.31, 9.03, 14.97], [3.02, 4.47, 15.2], [4.32, 2.67, 16.04], [2.87, 7.25, 16.04], [2.85, 0.86, 16.82], [4.32, 5.43, 16.97], [2.88, 3.59, 17.84], [4.29, 8.14, 17.83], [4.29, 1.76, 18.69], [2.85, 6.34, 18.77], [4.3, 4.52, 19.63], [2.86, -0.02, 19.62], [2.86, 2.68, 20.48], [4.29, 7.26, 20.57], [4.3, 0.88, 21.42], [2.86, 5.43, 21.43], [4.3, 3.62, 22.3], [2.86, 8.17, 22.42], [2.86, 1.77, 23.18], [4.3, 6.34, 23.24], [2.86, 4.57, 24.14], [5.73, 4.57, 2.0], [7.16, 6.34, 2.91], [5.73, 1.77, 2.96], [5.73, 8.17, 3.73], [7.16, 3.62, 3.84], [5.73, 5.44, 4.72], [7.16, 0.89, 4.73], [7.17, 7.27, 5.58], [5.73, 2.7, 5.67], [7.16, 4.53, 6.51], [5.73, -0.01, 6.52], [5.73, 6.36, 7.37], [7.16, 1.78, 7.46], [7.17, 8.16, 8.31], [5.73, 3.61, 8.31], [7.14, 5.45, 9.18], [5.73, 0.87, 9.31], [5.73, 7.3, 10.07], [7.14, 2.69, 10.11], [5.73, 4.48, 11.04], [7.16, 9.05, 11.19], [7.13, 6.37, 11.8], [5.73, 1.85, 11.88], [7.13, 3.66, 13.08], [5.73, 8.09, 13.08], [5.73, 1.83, 14.26], [7.13, 6.35, 14.35], [7.16, 9.03, 14.97], [5.73, 4.46, 15.12], [7.14, 2.67, 16.04], [5.73, 7.27, 16.08], [5.73, 0.84, 16.85], [7.14, 5.43, 16.97], [5.73, 3.59, 17.84], [7.17, 8.14, 17.83], [7.17, 1.76, 18.69], [5.73, 6.35, 18.78], [7.16, 4.52, 19.63], [5.73, -0.02, 19.63], [5.73, 2.68, 20.48], [7.17, 7.26, 20.57], [7.16, 0.88, 21.42], [5.73, 5.44, 21.43], [7.16, 3.62, 22.3], [5.73, 8.17, 22.41], [5.73, 1.76, 23.18], [7.16, 6.34, 23.24], [5.73, 4.57, 24.14], [1.43, 5.18, 13.03]], "top_of_the_easiest_route_A": [[1.43, 5.4, 0.0], [0.0, 1.01, 0.0], [0.0, 7.2, 1.18], [1.43, 2.71, 1.27], [1.43, 0.0, 1.85], [1.43, 0.0, 24.29], [1.43, 2.71, 24.87], [0.0, 7.2, 24.96], [4.3, 5.4, 0.0], [2.86, 1.01, 0.0], [2.86, 7.2, 1.18], [4.3, 2.71, 1.27], [4.3, 0.0, 1.85], [4.3, 0.0, 24.29], [4.3, 2.71, 24.87], [2.86, 7.2, 24.96], [7.16, 5.4, 0.0], [5.73, 1.01, 0.0], [5.73, 7.2, 1.18], [7.16, 2.71, 1.27], [7.16, 0.0, 1.85], [7.16, 0.0, 24.29], [7.16, 2.71, 24.87], [5.73, 7.2, 24.96], [-0.0, 4.57, 2.0], [1.43, 6.34, 2.91], [-0.0, 1.77, 2.96], [-0.0, 8.17, 3.73], [1.43, 3.62, 3.84], [-0.0, 5.44, 4.72], [1.42, 0.89, 4.73], [1.42, 7.26, 5.58], [-0.01, 2.69, 5.67], [1.42, 4.52, 6.53], [-0.01, -0.01, 6.52], [-0.0, 6.35, 7.39], [1.43, 1.78, 7.47], [1.42, 8.16, 8.32], [-0.02, 3.59, 8.32], [1.41, 5.41, 9.22], [-0.0, 0.88, 9.31], [-0.0, 7.28, 10.1], [1.43, 2.71, 10.15], [-0.09, 4.42, 10.98], [1.43, 9.06, 11.19], [1.44, 6.38, 11.79], [-0.02, 1.86, 11.88], [1.46, 3.56, 13.07], [-0.09, 8.42, 13.05], [0.0, 1.86, 14.25], [1.53, 6.41, 14.41], [1.45, 9.07, 14.95], [-0.04, 4.39, 15.15], [1.46, 2.71, 15.99], [0.03, 7.3, 16.08], [0.02, 0.89, 16.84], [1.44, 5.41, 16.92], [0.02, 3.59, 17.82], [1.45, 8.16, 17.84], [1.45, 1.78, 18.68], [0.02, 6.35, 18.76], [1.44, 4.52, 19.61], [0.01, -0.0, 19.63], [0.01, 2.69, 20.48], [1.44, 7.26, 20.56], [1.44, 0.89, 21.42], [0.01, 5.44, 21.42], [1.44, 3.62, 22.3], [0.01, 8.17, 22.41], [0.0, 1.77, 23.18], [1.44, 6.34, 23.23], [0.0, 4.57, 24.14], [2.86, 4.57, 2.0], [4.29, 6.34, 2.91], [2.86, 1.77, 2.96], [2.86, 8.17, 3.73], [4.29, 3.62, 3.84], [2.86, 5.44, 4.72], [4.29, 0.89, 4.73], [4.28, 7.26, 5.58], [2.86, 2.69, 5.66], [4.28, 4.52, 6.52], [2.85, -0.01, 6.51], [2.85, 6.34, 7.39], [4.28, 1.78, 7.46], [4.28, 8.16, 8.3], [2.85, 3.61, 8.33], [4.28, 5.42, 9.21], [2.85, 0.87, 9.32], [2.86, 7.28, 10.08], [4.28, 2.72, 10.14], [2.86, 4.48, 11.08], [4.29, 9.03, 11.19], [4.27, 6.34, 11.8], [2.89, 1.83, 11.88], [4.28, 3.67, 13.07], [2.89, 8.08, 13.07], [2.92, 1.84, 14.26], [4.32, 6.35, 14.35], [4.32, 9.03, 14.95], [2.91, 4.48, 15.08], [4.32, 2.72, 16.01], [2.91, 7.28, 16.1], [2.89, 0.88, 16.82], [4.32, 5.42, 16.93], [2.89, 3.61, 17.81], [4.32, 8.16, 17.84], [4.31, 1.78, 18.68], [2.88, 6.35, 18.75], [4.31, 4.52, 19.62], [2.88, -0.01, 19.63], [2.88, 2.7, 20.48], [4.31, 7.26, 20.56], [4.3, 0.89, 21.42], [2.87, 5.44, 21.42], [4.3, 3.62, 22.3], [2.87, 8.17, 22.41], [2.87, 1.77, 23.18], [4.3, 6.34, 23.23], [2.87, 4.57, 24.14], [5.72, 4.57, 2.0], [7.16, 6.34, 2.91], [5.72, 1.77, 2.96], [5.72, 8.17, 3.73], [7.15, 3.62, 3.84], [5.72, 5.44, 4.72], [7.15, 0.89, 4.73], [7.15, 7.26, 5.58], [5.72, 2.69, 5.66], [7.15, 4.52, 6.52], [5.72, -0.01, 6.52], [5.71, 6.35, 7.38], [7.15, 1.78, 7.46], [7.15, 8.16, 8.32], [5.72, 3.6, 8.32], [7.14, 5.43, 9.2], [5.69, 0.87, 9.31], [5.68, 7.27, 10.06], [7.12, 2.68, 10.13], [5.73, 4.48, 11.08], [7.13, 9.06, 11.15], [7.12, 6.38, 11.76], [5.68, 1.83, 11.88], [7.11, 3.56, 13.06], [5.78, 8.02, 13.08], [5.71, 1.84, 14.26], [7.24, 6.38, 14.34], [7.16, 9.06, 14.99], [5.79, 4.5, 15.05], [7.16, 2.69, 16.01], [5.74, 7.27, 16.06], [5.73, 0.87, 16.83], [7.18, 5.43, 16.93], [5.75, 3.61, 17.82], [7.17, 8.16, 17.83], [7.17, 1.78, 18.68], [5.75, 6.34, 18.76], [7.18, 4.52, 19.62], [5.74, -0.01, 19.63], [5.74, 2.7, 20.48], [7.17, 7.26, 20.56], [7.17, 0.89, 21.42], [5.74, 5.44, 21.42], [7.17, 3.62, 22.3], [5.73, 8.17, 22.41], [5.73, 1.77, 23.18], [7.16, 6.34, 23.23], [5.73, 4.57, 24.14], [0.37, 5.76, 13.17]]}, "run_times": ["search for forms and paths on the learned potential PET-MAD (169 atoms): 1,555 s on 16 vCPUs (AMD EPYC).", "r²SCAN relaxations of forms, paths and saddles in the DFT code, 32 runs (129 to 169 atoms): 92 to 2,385 s each on 8 vCPUs (AMD EPYC, Intel Xeon).", "search for forms and paths on the learned potential PET-MAD, 16 runs (129 to 169 atoms): 3 to 1,188 s each on 8 vCPUs (AMD EPYC, Intel Xeon).", "r²SCAN single point, with a search for lower electronic states, in the DFT code, 11 runs (169 atoms): 50 to 67 s each on one H100.", "PBEsol stresses of the perfect crystal, for its lattice, in the DFT code (2 atoms): 5 s on 16 vCPUs (AMD EPYC).", "PBEsol single point, with a search for lower electronic states, in the DFT code, 4 runs (169 atoms): 26 to 32 s each on one H100.", "RPBE stresses of the perfect crystal, for its lattice, in the DFT code (2 atoms): 7 s on 16 vCPUs (AMD EPYC).", "RPBE single point, with a search for lower electronic states, in the DFT code, 4 runs (169 atoms): 28 to 38 s each on one H100.", "r²SCAN single point, with a search for lower electronic states, in the DFT code, 3 runs (129 to 168 atoms): 263 to 778 s each on 16 vCPUs (AMD EPYC, Intel Xeon).", "PBEsol single point, with a search for lower electronic states, in the DFT code, 3 runs (129 to 168 atoms): 84 to 372 s each on 16 vCPUs (AMD EPYC, Intel Xeon).", "RPBE single point, with a search for lower electronic states, in the DFT code, 3 runs (129 to 168 atoms): 108 to 1,405 s each on 16 vCPUs (AMD EPYC, AMD EPYC 9R45, Intel Xeon).", "r²SCAN single point, with a search for lower electronic states, in the DFT code (128 atoms): 32 s on one H200.", "PBEsol single point, with a search for lower electronic states, in the DFT code (128 atoms): 19 s on one H200.", "RPBE single point, with a search for lower electronic states, in the DFT code (128 atoms): 20 s on one H200."]}